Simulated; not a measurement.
{"formula": "Ti2TaSe6", "space_group": "P-31m", "property": "Bader charges", "method": {"name": "r²SCAN+rVV10, with Bader's analysis of the density", "program": "our DFT code", "known_error": "In our tests on over 100 crystals, our DFT code's and VASP's mean charges of an element differed by 0.01 e in the median, and by about 0.3 e at most, in perchlorates, where our DFT code's match a calculation with all the electrons."}, "notes": ["A Bader charge is not an oxidation state: in a salt it's usually smaller, and in an alloy it also counts how the atoms share the space.", "Our own script averages the atoms' charges, and gives any maximum of the density on a bond between two like atoms of a non-metal or metalloid to those atoms.", "Electrons between the atoms, as in an electride, count as an atom's unless the density has a maximum there.", "The values leave out spin–orbit coupling."], "caution": "The crystal's structure or ground state is in some doubt; see the notes after the results.", "structure": {"cell": {"a": 6.11, "c": 6.159}, "sites": [["Ti", "2c", "1/3", "2/3", 0], ["Ta", "1a", 0, 0, 0], ["Se", "6k", 0.3353, 0, 0.2532]], "relaxed_in": "r²SCAN+rVV10", "starting_structure": "a guess, made by putting other elements into another crystal's structure, and relaxing or resizing it with learned potentials"}, "values": {"mean_charges_e": {"Ti": 1.67, "Ta": 1.86, "Se": -0.87}, "mean_basin_volumes_Å3": {"Ti": 9.6, "Ta": 13.2, "Se": 27.8}}, "ground_state": {"method": "r²SCAN+rVV10", "program": "our DFT code", "energy_above_hull_meV_per_atom": 0, "magnetic_order": "none"}, "notes_on_the_results": {"notes": ["The remaining notes are on the crystal's structure and ground state.", "Learned potentials relaxed some other structures of this formula and put them higher, and DFT didn't calculate them, so one may still be lower."]}, "run_times": {"this_property": ["Our DFT code, r²SCAN+rVV10 single point with Bader charges (9 atoms, 8×8×8 k-mesh): 32 s on 4 vCPUs (AMD EPYC)."]}}